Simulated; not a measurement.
{"material": "amorphous Mg₄₀Si₃₆La₂₄ oxynitride with 26% N", "family": "silicate, aluminate and oxynitride glasses", "design": {"Al": 0, "Mg": 40, "Sr": 0, "La": 24, "Y": 0, "Sc": 0, "Ta": 0, "Ti": 0, "nitrogen": 26}, "nominal_atomic_percent": {"Mg": 17.32, "Si": 15.59, "La": 10.39, "O": 41.96, "N": 14.74}, "method": "One small cell of this glass, which a learned potential quenched from the melt. r²SCAN in the DFT code relaxed the atoms without spin, in a cell whose volume the potential had set, and HSE06 was run on the result. A gap lies between a cell's highest filled and lowest empty levels at Γ, so tail and defect states count. The formation energy is from the elements' crystals and O₂ and N₂ molecules, with no correction. The quench is many orders of magnitude faster than any real melt's, and the glass has no hydrogen or pores, so a deposited film may be denser or lighter. This composition may crystallise, unmix or lose nitrogen when it is really melted.", "check_against_measurements": "None of these values has been checked against measurements.", "atoms_in_the_cell": {"La": 8, "Mg": 14, "N": 12, "O": 34, "Si": 13}, "shows_crystalline_order": false, "formation_energy_ev_per_atom": -2.563, "r2scan_gap_ev": 2.752, "hse06_gap_ev": 3.645, "relaxation": {"converged": true, "steps": 6, "energy_change_ev": -0.143, "largest_force_left_ev_per_angstrom": 0.047}, "structure_from_the_learned_potential": {"cubic_cell_side_angstrom": 10.216, "positions_angstrom": {"La": [[7.942, 6.68, 2.772], [0.808, 2.642, 2.644], [5.07, 1.638, 2.663], [8.546, 0.665, 4.092], [0.954, 6.926, 0.768], [8.187, 3.331, 0.646], [2.723, 9.572, 4.487], [4.915, 9.016, 7.39]], "Mg": [[1.812, 9.104, 8.533], [2.639, 1.697, 7.65], [0.917, 4.328, 6.716], [5.409, 4.903, 1.024], [5.331, 1.596, 9.542], [0.14, 10.152, 6.384], [4.728, 9.022, 1.122], [5.288, 1.703, 6.184], [1.387, 5.915, 4.236], [0.061, 0.768, 10.013], [8.516, 7.433, 9.031], [7.946, 9.803, 0.975], [5.381, 4.989, 4.895], [9.537, 2.391, 7.701]], "N": [[3.889, 7.094, 0.853], [1.486, 6.205, 6.305], [5.019, 5.258, 9.228], [9.103, 3.947, 6.199], [0.238, 4.364, 0.928], [3.222, 7.329, 8.377], [4.821, 8.355, 3.147], [7.434, 8.787, 7.792], [1.857, 2.175, 0.396], [6.004, 0.374, 4.565], [9.391, 8.062, 5.845], [7.858, 6.263, 7.425]], "O": [[8.453, 0.677, 9.289], [2.334, 7.143, 3.038], [6.285, 4.144, 6.884], [4.744, 5.587, 2.992], [4.367, 2.817, 8.025], [2.866, 1.743, 3.725], [3.546, 0.384, 9.237], [1.444, 9.624, 0.217], [3.431, 0.24, 1.667], [9.759, 5.386, 3.837], [6.058, 0.163, 0.727], [8.61, 0.882, 6.671], [6.223, 0.94, 7.84], [4.602, 3.149, 4.883], [0.257, 7.59, 8.453], [6.686, 7.925, 5.257], [7.45, 9.021, 2.962], [2.406, 5.123, 9.901], [5.716, 2.929, 0.87], [0.856, 3.516, 8.476], [3.846, 7.627, 5.772], [0.515, 0.441, 4.507], [8.179, 3.651, 8.601], [2.119, 2.875, 6.125], [4.015, 5.211, 6.688], [2.209, 4.196, 3.925], [1.549, 8.811, 6.586], [3.701, 0.446, 6.394], [8.962, 7.877, 0.723], [9.261, 1.072, 1.603], [0.819, 0.786, 8.06], [7.288, 5.311, 1.228], [7.273, 5.012, 4.399], [8.774, 2.972, 3.62]], "Si": [[3.95, 6.972, 2.586], [6.12, 8.99, 4.022], [7.703, 0.231, 7.898], [2.966, 3.02, 4.761], [3.702, 6.224, 9.604], [7.866, 7.692, 6.497], [3.095, 6.617, 6.8], [4.917, 4.34, 7.842], [8.735, 4.313, 4.582], [7.881, 4.595, 7.278], [0.482, 7.527, 6.785], [1.356, 3.764, 10.012], [2.577, 0.633, 0.353]]}}, "structure_relaxed_by_dft": {"cubic_cell_side_angstrom": 10.216, "positions_angstrom": {"La": [[8.002, 6.705, 2.802], [0.814, 2.633, 2.66], [5.06, 1.67, 2.678], [8.553, 0.628, 4.095], [0.973, 6.906, 0.661], [8.185, 3.366, 0.66], [2.734, 9.583, 4.527], [4.946, 8.988, 7.435]], "Mg": [[1.796, 9.127, 8.501], [2.627, 1.733, 7.701], [0.921, 4.328, 6.726], [5.423, 4.911, 1.032], [5.33, 1.585, 9.54], [0.137, 10.169, 6.397], [4.713, 9.028, 1.151], [5.271, 1.691, 6.209], [1.393, 5.887, 4.226], [0.037, 0.722, 10.015], [8.475, 7.427, 9.029], [7.924, 9.808, 0.963], [5.386, 4.987, 4.896], [9.543, 2.383, 7.714]], "N": [[3.913, 7.095, 0.847], [1.478, 6.21, 6.281], [5.055, 5.269, 9.224], [9.105, 3.932, 6.182], [0.25, 4.394, 0.92], [3.195, 7.316, 8.383], [4.809, 8.336, 3.141], [7.444, 8.804, 7.772], [1.867, 2.175, 0.4], [5.954, 0.355, 4.585], [9.378, 8.087, 5.802], [7.875, 6.265, 7.402]], "O": [[8.435, 0.705, 9.291], [2.319, 7.102, 3.002], [6.299, 4.137, 6.875], [4.719, 5.562, 2.993], [4.367, 2.839, 8.028], [2.864, 1.742, 3.77], [3.562, 0.392, 9.259], [1.455, 9.621, 0.203], [3.413, 0.235, 1.696], [9.775, 5.331, 3.827], [6.041, 0.125, 0.688], [8.609, 0.891, 6.67], [6.221, 0.939, 7.843], [4.617, 3.139, 4.892], [0.231, 7.596, 8.42], [6.681, 7.9, 5.244], [7.437, 9.032, 2.956], [2.44, 5.106, 9.896], [5.721, 2.924, 0.881], [0.871, 3.515, 8.488], [3.838, 7.648, 5.792], [0.528, 0.475, 4.523], [8.195, 3.681, 8.595], [2.144, 2.885, 6.149], [4.03, 5.227, 6.681], [2.24, 4.191, 3.94], [1.528, 8.821, 6.568], [3.686, 0.436, 6.45], [8.962, 7.899, 0.71], [9.255, 1.062, 1.605], [0.812, 0.788, 8.074], [7.291, 5.345, 1.266], [7.27, 5.016, 4.391], [8.703, 2.955, 3.57]], "Si": [[3.945, 6.947, 2.583], [6.107, 8.98, 4.028], [7.707, 0.25, 7.892], [2.981, 3.027, 4.786], [3.732, 6.225, 9.596], [7.869, 7.693, 6.476], [3.08, 6.618, 6.796], [4.934, 4.354, 7.835], [8.713, 4.281, 4.561], [7.894, 4.6, 7.262], [0.466, 7.54, 6.743], [1.373, 3.769, 10.019], [2.589, 0.625, 0.36]]}}, "run_times": ["a learned potential's quench at 7 K/ps in LAMMPS, 4 melts to a run, 4 runs (399 to 402 atoms): 3,974 to 4,775 s each on 4 vCPUs (AMD EPYC).", "a learned potential's quench of 6 small cells in LAMMPS (81 atoms): 361 s on 4 vCPUs (AMD EPYC).", "r²SCAN relaxation, 6 runs (78 to 81 atoms): 42 to 61 s each on 16 vCPUs (AMD EPYC).", "r²SCAN single point, 6 runs (78 to 81 atoms): 7 to 25 s each on 16 vCPUs (AMD EPYC, Intel Xeon).", "HSE06 single point, 6 runs (78 to 81 atoms): 20 to 26 s each on 16 vCPUs (AMD EPYC)."]}